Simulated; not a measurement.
{"material": "I4/mcm CsN₃(100) on P-31m CaSb₂O₆(10-11)", "family": "junctions of semiconductors and insulators", "design": {"substrate": "CaSb2O6", "film": "CsN3", "fit": 1}, "method": "One abrupt interface between two stoichiometric slabs in vacuum, at 0 K, with the film strained to the substrate. Indices are on the axes of each space group's standard setting. Each crystal was relaxed beforehand in r²SCAN+rVV10 in VASP. The learned potential PET-MAD ranked its faces and endings, and with D3 chose the arrangement, and but for magnetic metals and some other magnets set the film's thinning and inner displacements and each slab's far face, which DFT holds as they are. r²SCAN+rVV10 in our DFT code (PAW, 480 eV, dipole correction) relaxed up to 6 Å on each side of the interface, and the same atoms of each slab alone, for up to three pairs of endings. The values are those of the pair with the highest work of separation less the cost of its two cuts, which is the potential's less what the bare slabs gain in DFT. Band edges are those of the unstrained bulk crystals in HSE06, plus any spin–orbit shift from r²SCAN in VASP, lined up by the atoms' potentials in each slab's middle, and followed to the interface along any field there.", "check_against_measurements": {"summary": "The valence offsets were compared with published measurements on 103 pairs, whatever face was measured, and the conduction offsets on 40, many of them derived from measured gaps. They were 0.91 and 0.93 eV off (root mean square). Half of the valence offsets were within 0.38 eV, but 19 missed by over 1 eV, and the worst by 3.9 eV. Sorted afterwards, those with a face that is said to be made neutral by a partly filled plane, or with a warning of a field, did no better than predicting no change, and those with a gap of over 6 eV were about 1.2 eV off. The work and the dipole are unchecked. About a fifth of the library was added after this comparison: most of its magnets, ordered alloys and semimetals, every crystal of over 24 atoms, and those with Pr, Nd or a noble gas.", "properties": {"valence offset": {"bar": "missed, with a mean error in a change of 0.92 eV, against a bar of 0.35 and 1.76 for predicting no change", "least_change_taken_as_resolved": "0.95 eV"}, "conduction offset": {"bar": "missed, with a mean error in a change of 0.70 eV, against a bar of 0.35 and 1.42 for predicting no change", "least_change_taken_as_resolved": "0.95 eV"}}}, "known_limit": "Our DFT code often warns that a k-mesh, which is shifted off Γ, lacks the crystal's symmetry. For 107 bulk crystals with that warning, the HSE06 gaps were within 0.1 eV of VASP's. Its effect on the slabs is untested.", "warnings": ["Nothing tests how far the two crystals would react in time, or whether this interface could be grown. Other faces, endings or oxygen contents can give very different values."], "caution": "Some of these results are doubtful; see the notes after them.", "substrate": {"formula": "CaSb2O6", "space_group": "P-31m", "lattice_lengths_A": [5.253, 5.253, 4.989], "face": "(10-11)", "cells_in_the_ending": 1, "outer_planes_before_relaxing": "O₂, SbO at 0.8 Å, CaO at 1.3 Å, Sb at 1.7 Å", "on_the_relaxed_bare_face": "each element's outermost atom lies at a depth of 0.0 Å for O, 0.7 Å for Sb and 1.1 Å for Ca", "hse06_gap_eV": 4.8, "r2scan_rvv10_gap_without_spin_orbit_coupling_eV": 3.64, "spin_orbit_coupling_included": true, "bare_ionisation_energy_eV": 8.9, "bare_electron_affinity_eV": 4.1}, "film": {"formula": "CsN3", "space_group": "I4/mcm", "lattice_lengths_A": [6.496, 6.496, 7.977], "face": "(100)", "cells_in_the_ending": 1, "outer_planes_before_relaxing": "N₂, Cs₂N₂ at 0.8 Å, N₂ at 1.7 Å", "on_the_relaxed_bare_face": "each element's outermost atom lies at a depth of 0.0 Å for N and 0.5 Å for Cs", "note": "The lattice lengths are the unstrained crystal's, and the bare levels the strained film's.", "hse06_gap_eV": 5.4, "r2scan_rvv10_gap_without_spin_orbit_coupling_eV": 4.51, "spin_orbit_coupling_included": true, "bare_ionisation_energy_eV": 5.85, "bare_electron_affinity_eV": 0.44}, "fit": "2 cells of CsN₃(100) on 3 of CaSb₂O₆(10-11), with [01-1] along [1-10-1], in 106.4 Å² and 258 atoms; the film is strained by +3.9% and −1.2% in the plane and −0.3% along its normal", "values": {"valence_offset_eV": 1.41, "conduction_offset_eV": 2.01, "work_of_separation_J_per_m2": 0.72, "shortest_distance_across_A": 2.19, "interface_dipole_eV": -1.65, "alignment": "staggered (type II), with the lower conduction edge in CaSb₂O₆ and the higher valence edge in CsN₃"}, "standard_errors": {}, "definitions": {"valence_offset_eV": "The film's valence edge less the substrate's.", "conduction_offset_eV": "The film's conduction edge less the substrate's.", "work_of_separation_J_per_m2": "The energy to part the interface into two relaxed slabs, with the film still strained.", "shortest_distance_across_A": "The shortest distance between an atom of the substrate and one of the film.", "interface_dipole_eV": "How far joining raises the film's levels against the substrate's, from where a common vacuum level puts them."}, "search": ["the learned potential PET-MAD, with D3's dispersion, relaxed 32 placings, and has a work of separation of 0.72 J/m² for this one", "CaSb₂O₆ ends, before relaxing and in one cell of its face, in O₂, SbO at 0.8 Å, CaO at 1.3 Å, Sb at 1.7 Å", "CsN₃ ends, before relaxing and in one cell of its face, in N₂, Cs₂N₂ at 0.8 Å, N₂ at 1.7 Å"], "other_endings": [], "bonding": "shortest distance across 2.19 Å (N–Sb, the film's atom first); contacts within 1.17 times their covalent radii and 0.7 Å of both atoms' shortest: N–Sb 2.8 per nm² at 2.19–2.22 Å, Cs–O 7.5 per nm² at 2.96–3.32 Å, Cs–Ca 0.9 per nm² at 3.70 Å", "structure": {"cell_A": [[7.879, 6.752, 0.0], [-7.879, 6.752, 0.0], [0.0, 0.0, 51.2]], "symbols": "O O Sb O Ca O Sb O O O O Sb O Ca O Sb O O O O Sb O Ca O Sb O O O O Sb O Ca O Sb O O O O Sb O Ca O Sb O O O O Sb O Ca O Sb O O O O Sb O Ca O Sb O O O O Sb O Ca O Sb O O O O Sb O Ca O Sb O O O O Sb O Ca O Sb O O O O Sb O Ca O Sb O O O O Sb O Ca O Sb O O O O Sb O Ca O Sb O O O O Sb O Ca O Sb O O O O Sb O Ca O Sb O O O O Sb O Ca O Sb O O O O Sb O Ca O Sb O O O O Sb O Ca O Sb O O N N Cs Cs N N N N N N Cs Cs N N N N N N Cs Cs N N N N N N Cs Cs N N N N N N Cs Cs N N N N N N Cs Cs N N N N N N Cs Cs N N N N N N Cs Cs N N N N N N Cs Cs N N N N N N Cs Cs N N N N N N Cs Cs N N N N N N Cs Cs N N N N", "substrate_atoms": 162, "positions_from_the_learned_potential_A": [[1.07, 8.73, 6.58], [-3.27, 5.96, 6.71], [2.56, 7.63, 7.3], [3.57, 9.4, 7.33], [-5.1, 4.92, 7.71], [-0.9, 7.04, 7.94], [0.01, 8.83, 8.22], [0.7, 10.66, 8.64], [1.62, 7.9, 9.01], [-4.29, 5.02, 9.89], [-0.73, 9.05, 10.07], [0.0, 10.85, 10.5], [0.96, 12.58, 10.79], [2.63, 8.0, 11.11], [1.66, 10.16, 11.37], [-5.25, 5.13, 11.63], [0.69, 6.96, 12.02], [-0.97, 10.97, 12.25], [-1.66, 8.09, 13.26], [-5.95, 5.35, 13.49], [-0.0, 7.17, 13.87], [0.97, 8.9, 14.14], [-0.0, 11.06, 14.43], [-3.59, 6.47, 14.73], [2.63, 8.2, 15.0], [3.32, 10.02, 15.38], [-0.97, 7.28, 15.61], [0.97, 11.15, 16.62], [1.93, 8.41, 16.85], [2.63, 10.24, 17.24], [-4.29, 5.21, 17.51], [-0.0, 7.37, 17.8], [-0.97, 9.54, 18.09], [0.0, 11.26, 18.36], [-7.19, 6.34, 18.74], [1.66, 10.35, 18.98], [0.97, 7.46, 19.98], [-0.69, 11.48, 20.21], [-0.0, 13.31, 20.58], [-1.67, 8.28, 20.89], [2.65, 10.44, 21.22], [-6.23, 5.86, 21.47], [-0.01, 7.58, 21.73], [0.74, 9.36, 22.19], [-3.61, 6.62, 22.31], [-4.19, 3.73, 23.42], [-0.69, 7.72, 23.61], [0.04, 9.53, 24.08], [1.0, 11.26, 24.41], [-2.8, 6.58, 24.38], [1.73, 8.84, 24.9], [2.73, 10.64, 25.19], [-4.54, 5.64, 25.56], [-0.99, 9.62, 25.79], [-4.18, 8.73, 6.58], [-0.65, 12.71, 6.71], [-2.7, 7.63, 7.3], [-1.68, 9.4, 7.33], [5.41, 4.92, 7.71], [-6.16, 7.04, 7.94], [-5.25, 8.83, 8.22], [3.33, 3.91, 8.64], [-3.63, 7.9, 9.01], [-1.66, 11.77, 9.89], [1.9, 2.29, 10.07], [2.63, 4.1, 10.5], [3.59, 5.83, 10.79], [-2.62, 8.0, 11.11], [-3.59, 10.16, 11.37], [5.25, 5.13, 11.63], [-4.56, 6.96, 12.02], [1.66, 4.22, 12.25], [0.97, 1.33, 13.26], [4.56, 5.35, 13.49], [-5.25, 7.17, 13.87], [-4.29, 8.9, 14.14], [2.63, 4.31, 14.43], [6.91, 6.47, 14.73], [-2.63, 8.2, 15.0], [-1.93, 10.02, 15.38], [-6.22, 7.28, 15.61], [3.59, 4.4, 16.62], [-3.32, 8.41, 16.85], [-2.63, 10.24, 17.24], [-1.66, 11.96, 17.51], [-5.25, 7.37, 17.8], [1.66, 2.79, 18.09], [2.63, 4.51, 18.36], [3.32, 6.34, 18.74], [-3.59, 10.35, 18.98], [-4.29, 7.46, 19.98], [1.93, 4.72, 20.21], [2.63, 6.56, 20.58], [0.96, 1.53, 20.89], [-2.6, 10.45, 21.19], [4.28, 5.86, 21.46], [-5.26, 7.59, 21.72], [-4.5, 9.38, 22.17], [6.9, 6.63, 22.31], [-1.58, 10.48, 23.38], [-5.89, 7.74, 23.6], [2.71, 2.81, 24.05], [3.65, 4.57, 24.35], [-0.04, 13.36, 24.33], [-3.5, 8.92, 24.93], [-2.5, 10.75, 25.14], [6.11, 5.71, 25.53], [1.7, 2.81, 25.74], [-1.55, 1.98, 6.58], [1.98, 5.96, 6.71], [-0.07, 0.88, 7.3], [0.95, 2.65, 7.33], [0.15, 4.92, 7.71], [4.35, 7.04, 7.94], [5.26, 8.83, 8.22], [-1.93, 3.91, 8.64], [-1.0, 1.15, 9.01], [0.97, 5.02, 9.89], [4.52, 9.05, 10.07], [-2.62, 4.1, 10.5], [-1.66, 5.83, 10.79], [0.01, 1.25, 11.11], [-0.97, 3.4, 11.37], [0.0, 5.13, 11.63], [5.95, 6.96, 12.02], [-3.59, 4.22, 12.25], [3.59, 8.09, 13.26], [-0.69, 5.35, 13.49], [5.25, 7.17, 13.87], [-1.66, 2.14, 14.14], [-2.63, 4.31, 14.43], [1.66, 6.47, 14.73], [0.0, 1.44, 15.0], [0.69, 3.27, 15.38], [4.29, 7.28, 15.61], [-1.66, 4.4, 16.62], [-0.69, 1.66, 16.85], [-0.0, 3.49, 17.24], [0.97, 5.21, 17.51], [5.25, 7.37, 17.8], [4.29, 9.54, 18.09], [-2.63, 4.51, 18.36], [-1.93, 6.34, 18.74], [-0.97, 3.6, 18.98], [6.22, 7.46, 19.98], [-3.32, 4.72, 20.21], [-2.62, 6.55, 20.58], [3.59, 8.29, 20.89], [0.02, 3.69, 21.2], [-0.98, 5.85, 21.46], [5.25, 7.59, 21.74], [-1.87, 2.62, 22.21], [1.63, 6.61, 22.3], [1.06, 3.75, 23.39], [4.59, 7.72, 23.61], [-2.56, 2.78, 24.1], [-1.62, 4.54, 24.47], [2.51, 6.61, 24.33], [-0.86, 2.14, 24.93], [0.15, 3.94, 25.18], [0.85, 5.66, 25.58], [4.28, 9.52, 25.79], [1.21, 6.61, 44.62], [-2.89, 8.52, 44.62], [-0.85, 10.95, 44.13], [3.09, 4.19, 43.95], [1.1, 7.58, 43.98], [5.09, 7.56, 43.97], [0.99, 1.8, 43.32], [5.18, 6.58, 43.3], [-2.69, 10.06, 41.67], [1.0, 5.09, 41.65], [3.08, 7.58, 41.05], [-0.86, 0.82, 40.8], [-2.94, 10.85, 40.83], [1.23, 4.29, 40.82], [4.68, 4.89, 40.0], [1.46, 3.49, 39.99], [1.47, 6.87, 38.53], [-3.2, 8.26, 38.52], [-0.86, 10.95, 37.79], [3.08, 4.2, 37.49], [1.1, 7.57, 37.64], [5.04, 7.56, 37.63], [0.74, 1.51, 36.76], [5.4, 6.86, 36.75], [-2.47, 10.25, 35.29], [0.74, 4.88, 35.28], [3.08, 7.58, 34.55], [-0.86, 0.82, 34.25], [-2.83, 10.94, 34.4], [1.1, 4.19, 34.39], [4.68, 4.89, 33.52], [1.46, 3.49, 33.51], [1.47, 6.87, 32.05], [-3.2, 8.26, 32.04], [-0.81, 10.92, 31.27], [3.1, 4.1, 31.02], [1.37, 7.65, 31.17], [4.86, 7.45, 31.21], [1.08, 1.62, 30.27], [5.04, 6.63, 30.38], [-2.48, 9.68, 28.97], [1.15, 4.86, 28.75], [-4.87, 7.62, 27.65], [6.83, 7.52, 27.82], [-2.93, 10.27, 28.07], [0.42, 4.31, 28.04], [4.45, 4.11, 27.18], [-0.36, 3.75, 27.34], [-6.67, 6.61, 44.62], [4.99, 8.52, 44.62], [-0.85, 4.2, 44.13], [-4.79, 4.19, 43.95], [-6.78, 7.58, 43.98], [-2.79, 7.56, 43.97], [0.99, 8.56, 43.32], [-2.7, 6.58, 43.3], [-2.69, 3.31, 41.67], [1.0, 11.84, 41.65], [-4.8, 7.58, 41.05], [-0.86, 7.57, 40.8], [-2.94, 4.1, 40.83], [1.23, 11.04, 40.82], [-3.2, 4.89, 40.0], [1.46, 10.24, 39.99], [-6.41, 6.87, 38.53], [4.68, 8.26, 38.52], [-0.86, 4.2, 37.79], [-4.8, 4.2, 37.49], [-6.77, 7.57, 37.64], [-2.84, 7.56, 37.63], [0.74, 8.26, 36.76], [-2.48, 6.86, 36.75], [-2.47, 3.5, 35.29], [0.74, 11.64, 35.28], [-4.8, 7.58, 34.55], [-0.86, 7.57, 34.25], [-2.83, 4.19, 34.4], [1.1, 10.94, 34.39], [-3.2, 4.89, 33.52], [1.46, 10.24, 33.51], [-6.41, 6.87, 32.05], [4.68, 8.26, 32.04], [-0.88, 4.0, 31.28], [-4.78, 4.32, 31.0], [-6.6, 7.62, 31.16], [-2.53, 7.54, 31.38], [1.28, 8.44, 30.3], [-1.85, 6.83, 30.74], [-2.89, 2.94, 28.97], [0.92, 11.93, 28.62], [3.14, 7.44, 27.83], [-0.63, 7.39, 27.74], [-2.92, 4.05, 28.57], [1.42, 11.14, 27.92], [-2.97, 5.16, 28.24], [1.92, 10.3, 27.26]], "relaxed_positions_A": [[1.07, 8.73, 6.58], [-3.27, 5.96, 6.71], [2.56, 7.63, 7.3], [3.57, 9.4, 7.33], [-5.1, 4.92, 7.71], [-0.9, 7.04, 7.94], [0.01, 8.83, 8.22], [0.7, 10.66, 8.64], [1.62, 7.9, 9.01], [-4.29, 5.02, 9.89], [-0.73, 9.05, 10.07], [0.0, 10.85, 10.5], [0.96, 12.58, 10.79], [2.63, 8.0, 11.11], [1.66, 10.16, 11.37], [-5.25, 5.13, 11.63], [0.69, 6.96, 12.02], [-0.97, 10.97, 12.25], [-1.66, 8.09, 13.26], [-5.95, 5.35, 13.49], [0.0, 7.17, 13.87], [0.97, 8.9, 14.14], [0.0, 11.06, 14.43], [-3.59, 6.47, 14.73], [2.63, 8.2, 15.0], [3.32, 10.02, 15.38], [-0.97, 7.28, 15.61], [0.97, 11.15, 16.62], [1.93, 8.41, 16.85], [2.63, 10.24, 17.24], [-4.29, 5.21, 17.51], [0.0, 7.37, 17.8], [-0.97, 9.54, 18.09], [0.0, 11.26, 18.36], [-7.19, 6.34, 18.74], [1.66, 10.35, 18.98], [0.97, 7.46, 19.98], [-0.69, 11.48, 20.21], [-0.0, 13.3, 20.58], [-1.67, 8.27, 20.88], [2.64, 10.44, 21.23], [-6.24, 5.86, 21.46], [-0.01, 7.57, 21.73], [0.73, 9.35, 22.19], [-3.61, 6.61, 22.3], [-4.2, 3.72, 23.42], [-0.69, 7.71, 23.6], [0.04, 9.52, 24.07], [0.99, 11.24, 24.38], [-2.8, 6.57, 24.39], [1.72, 8.83, 24.88], [2.73, 10.63, 25.18], [-4.56, 5.63, 25.55], [-1.0, 9.6, 25.77], [-4.18, 8.73, 6.58], [-0.65, 12.71, 6.71], [-2.7, 7.63, 7.3], [-1.68, 9.4, 7.33], [5.41, 4.92, 7.71], [-6.16, 7.04, 7.94], [-5.25, 8.83, 8.22], [3.33, 3.91, 8.64], [-3.63, 7.9, 9.01], [-1.66, 11.77, 9.89], [1.9, 2.29, 10.07], [2.63, 4.1, 10.5], [3.59, 5.83, 10.79], [-2.62, 8.0, 11.11], [-3.59, 10.16, 11.37], [5.25, 5.13, 11.63], [-4.56, 6.96, 12.02], [1.66, 4.22, 12.25], [0.97, 1.33, 13.26], [4.56, 5.35, 13.49], [-5.25, 7.17, 13.87], [-4.29, 8.9, 14.14], [2.63, 4.31, 14.43], [6.91, 6.47, 14.73], [-2.63, 8.2, 15.0], [-1.93, 10.02, 15.38], [-6.22, 7.28, 15.61], [3.59, 4.4, 16.62], [-3.32, 8.41, 16.85], [-2.63, 10.24, 17.24], [-1.66, 11.96, 17.51], [-5.25, 7.37, 17.8], [1.66, 2.79, 18.09], [2.63, 4.51, 18.36], [3.32, 6.34, 18.74], [-3.59, 10.35, 18.98], [-4.29, 7.46, 19.98], [1.93, 4.72, 20.21], [2.63, 6.56, 20.58], [0.96, 1.52, 20.88], [-2.6, 10.45, 21.21], [4.28, 5.86, 21.45], [-5.25, 7.58, 21.72], [-4.5, 9.37, 22.16], [6.9, 6.62, 22.3], [-1.58, 10.47, 23.37], [-5.88, 7.72, 23.59], [2.71, 2.8, 24.04], [3.65, 4.55, 24.32], [-0.03, 13.36, 24.33], [-3.51, 8.9, 24.91], [-2.5, 10.74, 25.13], [6.12, 5.69, 25.5], [1.69, 2.79, 25.72], [-1.55, 1.98, 6.58], [1.98, 5.96, 6.71], [-0.07, 0.88, 7.3], [0.95, 2.65, 7.33], [0.15, 4.92, 7.71], [4.35, 7.04, 7.94], [5.26, 8.83, 8.22], [-1.93, 3.91, 8.64], [-1.0, 1.15, 9.01], [0.97, 5.02, 9.89], [4.52, 9.05, 10.07], [-2.62, 4.1, 10.5], [-1.66, 5.83, 10.79], [0.01, 1.25, 11.11], [-0.97, 3.4, 11.37], [0.0, 5.13, 11.63], [5.95, 6.96, 12.02], [-3.59, 4.22, 12.25], [3.59, 8.09, 13.26], [-0.69, 5.35, 13.49], [5.25, 7.17, 13.87], [-1.66, 2.14, 14.14], [-2.63, 4.31, 14.43], [1.66, 6.47, 14.73], [0.0, 1.44, 15.0], [0.69, 3.27, 15.38], [4.29, 7.28, 15.61], [-1.66, 4.4, 16.62], [-0.69, 1.66, 16.85], [0.0, 3.49, 17.24], [0.97, 5.21, 17.51], [5.25, 7.37, 17.8], [4.29, 9.54, 18.09], [-2.63, 4.51, 18.36], [-1.93, 6.34, 18.74], [-0.97, 3.6, 18.98], [6.22, 7.46, 19.98], [-3.32, 4.72, 20.21], [-2.63, 6.55, 20.58], [3.59, 8.28, 20.89], [0.02, 3.69, 21.21], [-0.98, 5.85, 21.45], [5.25, 7.59, 21.73], [-1.88, 2.62, 22.2], [1.63, 6.61, 22.29], [1.05, 3.73, 23.38], [4.6, 7.72, 23.6], [-2.56, 2.77, 24.09], [-1.62, 4.53, 24.44], [2.52, 6.61, 24.34], [-0.87, 2.13, 24.91], [0.15, 3.93, 25.16], [0.85, 5.65, 25.54], [4.27, 9.51, 25.76], [1.18, 6.61, 44.54], [-2.92, 8.52, 44.54], [-0.88, 10.95, 44.04], [3.06, 4.19, 43.87], [1.07, 7.58, 43.89], [5.06, 7.56, 43.88], [0.96, 1.8, 43.23], [5.15, 6.58, 43.22], [-2.72, 10.06, 41.58], [0.97, 5.09, 41.57], [3.05, 7.58, 40.96], [-0.89, 0.82, 40.72], [-2.97, 10.86, 40.75], [1.2, 4.29, 40.73], [4.65, 4.89, 39.92], [1.43, 3.49, 39.9], [1.44, 6.88, 38.44], [-3.23, 8.26, 38.43], [-0.89, 10.95, 37.7], [3.05, 4.2, 37.41], [1.08, 7.57, 37.56], [5.01, 7.57, 37.55], [0.71, 1.51, 36.68], [5.37, 6.87, 36.66], [-2.5, 10.25, 35.2], [0.71, 4.88, 35.19], [3.05, 7.58, 34.46], [-0.89, 0.82, 34.17], [-2.86, 10.95, 34.32], [1.07, 4.19, 34.31], [4.65, 4.89, 33.44], [1.43, 3.49, 33.42], [1.44, 6.88, 31.96], [-3.23, 8.26, 31.95], [-0.83, 10.89, 31.33], [3.09, 4.11, 30.97], [1.34, 7.67, 31.1], [4.86, 7.43, 31.14], [1.07, 1.63, 30.19], [5.07, 6.6, 30.33], [-2.44, 9.74, 28.94], [1.05, 4.85, 28.76], [-4.84, 7.66, 27.69], [6.82, 7.54, 27.81], [-2.9, 10.3, 28.03], [0.36, 4.3, 28.01], [4.43, 4.1, 27.13], [-0.4, 3.75, 27.28], [-6.7, 6.61, 44.54], [4.96, 8.52, 44.54], [-0.88, 4.2, 44.04], [-4.82, 4.19, 43.87], [-6.81, 7.58, 43.89], [-2.82, 7.56, 43.88], [0.96, 8.56, 43.23], [-2.73, 6.58, 43.22], [-2.72, 3.31, 41.58], [0.97, 11.84, 41.57], [-4.83, 7.58, 40.96], [-0.89, 7.58, 40.72], [-2.97, 4.1, 40.75], [1.2, 11.04, 40.73], [-3.23, 4.89, 39.92], [1.43, 10.24, 39.9], [-6.44, 6.88, 38.44], [4.65, 8.26, 38.43], [-0.89, 4.2, 37.7], [-4.83, 4.2, 37.41], [-6.8, 7.57, 37.56], [-2.87, 7.57, 37.55], [0.71, 8.27, 36.68], [-2.51, 6.87, 36.66], [-2.5, 3.5, 35.2], [0.71, 11.64, 35.19], [-4.83, 7.58, 34.46], [-0.89, 7.57, 34.17], [-2.86, 4.19, 34.32], [1.07, 10.94, 34.31], [-3.23, 4.89, 33.44], [1.43, 10.24, 33.42], [-6.44, 6.88, 31.96], [4.65, 8.26, 31.95], [-0.92, 3.99, 31.3], [-4.82, 4.3, 30.96], [-6.63, 7.63, 31.07], [-2.5, 7.56, 31.34], [1.23, 8.46, 30.23], [-1.76, 6.87, 30.75], [-2.89, 2.96, 28.94], [0.92, 11.94, 28.56], [3.12, 7.45, 27.89], [-0.67, 7.39, 27.76], [-2.93, 4.08, 28.56], [1.42, 11.15, 27.87], [-2.99, 5.21, 28.26], [1.93, 10.3, 27.22]], "largest_force_eV_per_A": 0.071}, "notes_on_the_results": {"warnings": ["The joined cell has rearranged, moving an atom of N in CsN₃ by 1.9 Å, and another search could end elsewhere.", "In the joined cell, through much of the slab of CsN₃, some distances between neighbours have changed by about 0.3 Å beyond any strain, so it may no longer have the structure that is named."]}, "run_times": ["structure search with the learned potential PET-MAD and D3 (258 atoms): 1,133 s on 16 vCPUs (Intel Xeon).", "r²SCAN+rVV10 potentials and edges of a bulk crystal in our DFT code, 2 runs (8 to 9 atoms): 4 to 6 s each on 16 vCPUs (AMD EPYC).", "HSE06 band edges of a bulk crystal in our DFT code, 2 runs (8 to 9 atoms): 7 to 10 s each on 16 vCPUs (AMD EPYC).", "r²SCAN+rVV10 relaxation of a slab in our DFT code, 3 runs (96 to 258 atoms): 50 to 660 s each on 16 vCPUs (AMD EPYC, Intel Xeon).", "r²SCAN+rVV10 single point of a slab in our DFT code, 3 runs (96 to 258 atoms): 60 to 226 s each on 16 vCPUs (Intel Xeon)."]}